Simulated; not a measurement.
{"material": "P4/mbm Ta₃B₂(100) on I4₁/amd TbVO₄(110)", "family": "metals on semiconductors and insulators", "design": {"substrate": "TbVO4", "film": "Ta3B2", "fit": 1}, "method": "One abrupt interface between two stoichiometric slabs in vacuum, at 0 K, with the film strained to the substrate. Indices are on the axes of each space group's standard setting. Each crystal was relaxed beforehand in r²SCAN+rVV10 in VASP. The learned potential PET-MAD ranked its faces and endings, and with D3 chose the arrangement, and but for magnetic metals and some other magnets set the film's thinning and inner displacements and each slab's far face, which DFT holds as they are. r²SCAN+rVV10 in our DFT code (PAW, 480 eV, dipole correction) relaxed up to 6 Å on each side of the interface, and the same atoms of each slab alone, for up to three pairs of endings. The values are those of the pair with the highest work of separation less the cost of its two cuts, which is the potential's less what the bare slabs gain in DFT. Band edges are those of the unstrained bulk crystals in HSE06, plus any spin–orbit shift from r²SCAN in VASP, lined up by the atoms' potentials in each slab's middle, and followed to the interface along any field there.", "check_against_measurements": {"summary": "The barriers were compared with published measurements on 249 pairs, whatever face was measured and with a pair's two barriers related by its measured gap, and were 0.45 eV off for electrons and 0.53 for holes (root mean square), with the largest misses on wide gaps. Their differences between two substrates under one metal beat predicting none, though for electrons only narrowly without the gaps of over 5 eV, but those between two metals on one substrate didn't: they were 0.44 eV off against 0.38, though 70% of those measured at 0.2 eV or more had the right sign. The works were compared with those of 62 pairs, mostly from liquid drops on ceramics or glass and then raised by 28% (the median by which the solid metals' calculated surface energies exceed their liquids' measured surface tensions), and were 0.76 J/m² too high on average, most of all on nitrides, SiC and diamond, and their differences were worse than predicting none (1.04 against 0.54 J/m²). The dipole is unchecked. Where two metals' barriers were calculated to differ by 0.65 eV or more, the measured difference was typically a third of that, so a ranking of metals is the calculation's, and may not hold in real contacts. The 25 electron barriers that were calculated at 0.6 eV or less, with 1.5 eV or more for holes, were 0.5 eV too low on average. About a fifth of the library was added after this comparison: most of its magnets, ordered alloys and semimetals, every crystal of over 24 atoms, and those with Pr, Nd or a noble gas. Eleven electron barriers with those metals, seven of them Cr's, were then 0.77 eV off, or 0.43 without Cr on BN, which was 2.2 eV too low. Three more were stopped unfinished.", "properties": {"electron barrier": {"bar": "missed, with an error in a change of substrate of 0.63 eV, against a bar of 0.40 and 1.31 for predicting no change", "least_change_taken_as_resolved": "0.65 eV"}, "hole barrier": {"bar": "missed, with an error in a change of substrate of 0.80 eV, against a bar of 0.40 and 1.71 for predicting no change", "least_change_taken_as_resolved": "0.8 eV"}}, "failed": {"a barrier's change between two metals on one substrate": "an error of 0.44 eV, against a bar of 0.40 and 0.38 for predicting no change", "work of separation": "an error in a change of 1.04 J/m², against a bar of 0.45 and 0.54 for predicting no change"}}, "known_limit": "Against measurements of liquid metals on crystals with a gap, this method's works of separation did worse than predicting no change. They are those of ideal, clean faces, and can be many times the measured ones, above all on diamond, SiC and nitrides. Where our DFT code holds a lanthanide's 4f shell in the core, it uses pslibrary's PAW files with an added f projector. That projector was set by agreement with VASP, so a repeat in VASP isn't wholly independent.", "warnings": ["The 4f electrons of Tb are held in the core, as for a trivalent atom, by pslibrary's PAW files with an added f projector that was set by agreement with VASP.", "Nothing tests how far the two crystals would react in time, or whether this interface could be grown. Other faces, endings or oxygen contents can give very different values."], "caution": "Some of these results are doubtful; see the notes after them.", "substrate": {"formula": "TbVO4", "space_group": "I4_1/amd", "lattice_lengths_A": [7.128, 7.128, 6.293], "face": "(110)", "cells_in_the_ending": 1, "outer_planes_before_relaxing": "O₂, TbV at 0.9 Å, O₂ at 1.9 Å, O₂ at 2.5 Å", "on_the_relaxed_bare_face": "each element's outermost atom lies at a depth of 0.0 Å for O, 0.9 Å for V and 1.1 Å for Tb", "hse06_gap_eV": 4.46, "r2scan_rvv10_gap_without_spin_orbit_coupling_eV": 3.3, "spin_orbit_coupling_included": true, "bare_ionisation_energy_eV": 8.8, "bare_electron_affinity_eV": 4.34}, "film": {"formula": "Ta3B2", "space_group": "P4/mbm", "lattice_lengths_A": [6.169, 6.169, 3.28], "face": "(100)", "cells_in_the_ending": 1, "outer_planes_before_relaxing": "Ta, B at 0.4 Å, Ta at 1.1 Å, B at 1.8 Å", "on_the_relaxed_bare_face": "each element's outermost atom lies at a depth of 0.0 Å for Ta and 0.4 Å for B", "note": "The lattice lengths are the unstrained crystal's, and the bare levels the strained film's.", "bare_work_function_eV": 4.28}, "fit": "3 cells of Ta₃B₂(100) on 2 of TbVO₄(110), with [010] along [001], in 63.4 Å² and 156 atoms; the film is strained by +2.4% and +2.0% in the plane and −0.8% along its normal", "values": {"electron_barrier_eV": 0.41, "hole_barrier_eV": 4.05, "work_of_separation_J_per_m2": 2.11, "shortest_distance_across_A": 1.96, "interface_dipole_eV": -0.47}, "standard_errors": {"electron_barrier_eV": 0.2, "hole_barrier_eV": 0.2, "interface_dipole_eV": 0.2}, "definitions": {"electron_barrier_eV": "The substrate's conduction edge less the Fermi level.", "hole_barrier_eV": "The Fermi level less the substrate's valence edge.", "work_of_separation_J_per_m2": "The energy to part the interface into two relaxed slabs, with the film still strained.", "shortest_distance_across_A": "The shortest distance between an atom of the substrate and one of the film.", "interface_dipole_eV": "How far joining raises the film's levels against the substrate's, from where a common vacuum level puts them.", "standard_errors": "Rough allowances for tied endings, a field in a slab, charge in r²SCAN's bands or a semimetal's gap on the k-mesh. They aren't statistical, and leave out the method's own error."}, "search": ["the learned potential PET-MAD, with D3's dispersion, relaxed 30 placings of 3 pairs of endings, and has a work of separation of 2.24 J/m² for this one", "TbVO₄ ends, before relaxing and in one cell of its face, in O₂, TbV at 0.9 Å, O₂ at 1.9 Å, O₂ at 2.5 Å", "Ta₃B₂ ends, before relaxing and in one cell of its face, in Ta, B at 0.4 Å, Ta at 1.1 Å, B at 1.8 Å", "the potential has no spin, and was given Y in place of Tb"], "other_endings": ["in the same DFT with Ta₃B₂ ending in Ta, B at 0.7 Å, Ta at 1.1 Å, Ta at 2.0 Å, which ranks 0.43 J/m² behind: electron barrier 0.43 eV, hole barrier 4.02 eV, dipole −1.18 eV and work of separation 1.96 J/m², with a bare work function of 3.60 eV for Ta₃B₂ and Ta–O nearest across (its joined cell's furthest atom, of O, moved 1.04 Å; less sure, for charge in r²SCAN's own bands)", "in the same DFT with Ta₃B₂ ending in B, Ta at 0.4 Å, Ta at 1.3 Å, B at 1.7 Å, which ranks 0.59 J/m² behind: electron barrier 0.39 eV, hole barrier 4.07 eV, dipole −0.12 eV and work of separation 1.79 J/m², with a bare work function of 4.60 eV for Ta₃B₂ and B–O nearest across (its joined cell's furthest atom, of O, moved 2.08 Å; less sure, for charge in r²SCAN's own bands and a rearranged joined cell)"], "bonding": "shortest distance across 1.96 Å (Ta–O, the film's atom first); contacts within 1.17 times their covalent radii and 0.7 Å of both atoms' shortest: Ta–O 7.9 per nm² at 1.96–2.15 Å, B–Tb 1.6 per nm² at 2.98 Å", "structure": {"cell_A": [[3.332, 5.338, 0.0], [-8.55, 5.338, 0.0], [0.0, 0.0, 46.08]], "symbols": "O O Tb V O O O O Tb V O O O O Tb V O O O O Tb V O O O O Tb V O O O O Tb V O O O O Tb V O O O O Tb V O O O O Tb V O O O O Tb V O O O O Tb V O O O O Tb V O O O O Tb V O O O O Tb V O O O O Tb V O O O O Tb V O O Ta B Ta B Ta Ta B Ta B Ta Ta B Ta B Ta Ta B Ta B Ta Ta B Ta B Ta Ta B Ta B Ta Ta B Ta B Ta Ta B Ta B Ta Ta B Ta B Ta Ta B Ta B Ta Ta B Ta B Ta Ta B Ta B Ta", "substrate_atoms": 96, "positions_from_the_learned_potential_A": [[-3.93, 6.56, 7.06], [-1.28, 4.12, 7.05], [-5.58, 5.34, 8.15], [-1.31, 2.67, 7.92], [-5.35, 7.64, 8.87], [0.12, 3.04, 8.88], [-7.17, 5.76, 9.64], [1.95, 4.92, 9.64], [1.67, 2.67, 10.5], [-0.0, 0.0, 10.55], [-0.2, 1.41, 11.47], [-5.02, 9.26, 11.47], [0.56, 3.92, 12.11], [-5.78, 6.76, 12.11], [-1.3, 2.67, 13.04], [-5.58, 5.34, 13.04], [-1.01, 4.9, 13.97], [-4.21, 5.77, 13.97], [-5.52, 8.44, 14.63], [0.3, 2.23, 14.63], [3.33, 5.34, 15.56], [1.67, 2.67, 15.56], [1.46, 4.09, 16.49], [-6.67, 6.59, 16.49], [-3.7, 6.59, 17.15], [-1.51, 4.09, 17.15], [-5.58, 5.34, 18.08], [-1.3, 2.67, 18.08], [-5.28, 7.57, 19.01], [0.06, 3.1, 19.01], [-7.18, 5.77, 19.67], [1.97, 4.9, 19.67], [1.67, 2.67, 20.6], [3.33, 5.34, 20.6], [-0.2, 1.42, 21.56], [-5.01, 9.26, 21.54], [0.67, 3.86, 22.28], [-5.83, 6.76, 22.21], [-1.32, 2.69, 23.04], [-5.62, 5.34, 23.12], [-0.9, 4.82, 24.02], [-4.23, 5.86, 24.0], [-5.61, 8.51, 24.87], [-0.23, 2.49, 25.92], [3.3, 5.32, 25.59], [1.6, 2.75, 25.95], [1.66, 4.37, 26.79], [-6.62, 6.28, 26.13], [-1.32, 1.22, 7.06], [-3.89, 9.46, 7.05], [0.36, 5.34, 8.15], [-3.91, 8.01, 7.92], [-2.74, 2.3, 8.87], [-2.49, 8.38, 8.88], [-1.23, 5.76, 9.64], [-3.99, 4.92, 9.64], [-4.28, 2.67, 10.5], [-2.61, 5.34, 10.55], [-2.81, 6.75, 11.47], [-2.41, 3.92, 11.47], [-5.38, 3.92, 12.11], [0.16, 6.76, 12.11], [-3.91, 8.01, 13.04], [0.36, 5.34, 13.04], [-6.95, 4.9, 13.97], [1.73, 5.77, 13.97], [-2.91, 3.1, 14.63], [-2.31, 7.57, 14.63], [-2.61, 5.34, 15.56], [-4.28, 2.67, 15.56], [-4.48, 4.09, 16.49], [-0.73, 6.59, 16.49], [-1.1, 1.25, 17.15], [-4.12, 9.43, 17.15], [0.36, 5.34, 18.08], [-3.91, 8.01, 18.08], [-2.67, 2.23, 19.01], [-2.55, 8.44, 19.01], [-1.24, 5.77, 19.67], [-3.98, 4.9, 19.67], [-4.28, 2.67, 20.6], [-2.61, 5.34, 20.6], [-2.81, 6.74, 21.56], [-2.42, 3.9, 21.56], [-5.36, 3.91, 22.24], [0.2, 6.7, 22.18], [-3.96, 8.03, 23.16], [0.47, 5.32, 23.12], [-7.03, 4.87, 23.97], [1.84, 5.88, 24.02], [-2.82, 2.92, 24.79], [-2.25, 7.55, 24.87], [-2.56, 5.35, 25.34], [-0.8, 7.91, 25.81], [-4.39, 4.3, 26.23], [-0.88, 6.22, 26.64], [-4.91, 9.01, 39.03], [-4.29, 6.83, 38.58], [-5.65, 4.66, 38.25], [-3.58, 7.97, 37.39], [-6.0, 7.26, 37.02], [-4.33, 9.94, 36.17], [-5.3, 5.22, 35.75], [-3.98, 7.32, 35.06], [-6.01, 4.07, 34.41], [-6.49, 6.48, 33.99], [-4.83, 9.15, 33.1], [-4.35, 6.73, 32.69], [-5.66, 4.64, 32.06], [-3.64, 7.86, 31.36], [-5.99, 7.28, 30.95], [-4.37, 9.9, 30.12], [-5.28, 5.26, 29.79], [-3.95, 7.31, 28.92], [-6.03, 4.11, 28.67], [-6.54, 6.32, 28.08], [0.79, 5.45, 39.03], [1.41, 3.28, 38.58], [0.06, 1.1, 38.25], [2.12, 4.41, 37.39], [-0.3, 3.7, 37.02], [1.37, 6.38, 36.17], [0.4, 1.66, 35.75], [1.72, 3.76, 35.06], [-0.31, 0.51, 34.41], [-0.79, 2.92, 33.99], [0.88, 5.59, 33.1], [1.34, 3.19, 32.67], [0.03, 1.1, 32.02], [2.05, 4.33, 31.34], [-0.29, 3.73, 30.89], [1.34, 6.35, 30.06], [0.46, 1.78, 29.72], [1.75, 3.79, 28.69], [-0.21, 0.64, 28.59], [-0.85, 2.7, 27.9], [-2.06, 7.23, 39.03], [-1.44, 5.06, 38.58], [-2.79, 2.88, 38.25], [-0.73, 6.19, 37.39], [-3.15, 5.48, 37.02], [-1.48, 8.16, 36.17], [-2.45, 3.44, 35.75], [-1.13, 5.54, 35.06], [-3.16, 2.29, 34.41], [-3.64, 4.7, 33.99], [-1.98, 7.37, 33.1], [-1.49, 4.95, 32.66], [-2.79, 2.86, 32.01], [-0.77, 6.1, 31.34], [-3.13, 5.49, 30.94], [-1.49, 8.09, 30.11], [-2.36, 3.54, 29.69], [-1.16, 5.65, 28.53], [-3.06, 2.42, 28.55], [-3.84, 4.51, 28.1]], "relaxed_positions_A": [[-3.93, 6.56, 7.06], [-1.28, 4.12, 7.05], [-5.58, 5.34, 8.15], [-1.31, 2.67, 7.92], [-5.35, 7.64, 8.87], [0.12, 3.04, 8.88], [-7.17, 5.76, 9.64], [1.95, 4.92, 9.64], [1.67, 2.67, 10.5], [-0.0, 0.0, 10.55], [-0.2, 1.41, 11.47], [-5.02, 9.26, 11.47], [0.56, 3.92, 12.11], [-5.78, 6.76, 12.11], [-1.3, 2.67, 13.04], [-5.58, 5.34, 13.04], [-1.01, 4.9, 13.97], [-4.21, 5.77, 13.97], [-5.52, 8.44, 14.63], [0.3, 2.23, 14.63], [3.33, 5.34, 15.56], [1.67, 2.67, 15.56], [1.46, 4.09, 16.49], [-6.67, 6.59, 16.49], [-3.7, 6.59, 17.15], [-1.51, 4.09, 17.15], [-5.58, 5.34, 18.08], [-1.3, 2.67, 18.08], [-5.28, 7.57, 19.01], [0.06, 3.1, 19.01], [-7.18, 5.77, 19.67], [1.97, 4.9, 19.67], [1.67, 2.67, 20.6], [3.33, 5.34, 20.6], [-0.2, 1.42, 21.54], [-5.0, 9.26, 21.53], [0.67, 3.86, 22.26], [-5.83, 6.76, 22.19], [-1.3, 2.7, 23.08], [-5.62, 5.34, 23.11], [-0.9, 4.84, 24.0], [-4.23, 5.85, 23.99], [-5.65, 8.53, 24.82], [-0.21, 2.51, 25.82], [3.28, 5.32, 25.61], [1.62, 2.72, 25.95], [1.62, 4.37, 26.78], [-6.62, 6.3, 26.12], [-1.32, 1.22, 7.06], [-3.89, 9.46, 7.05], [0.36, 5.34, 8.15], [-3.91, 8.01, 7.92], [-2.74, 2.3, 8.87], [-2.49, 8.38, 8.88], [-1.23, 5.76, 9.64], [-3.99, 4.92, 9.64], [-4.28, 2.67, 10.5], [-2.61, 5.34, 10.55], [-2.81, 6.75, 11.47], [-2.41, 3.92, 11.47], [-5.38, 3.92, 12.11], [0.16, 6.76, 12.11], [-3.91, 8.01, 13.04], [0.36, 5.34, 13.04], [-6.95, 4.9, 13.97], [1.73, 5.77, 13.97], [-2.91, 3.1, 14.63], [-2.31, 7.57, 14.63], [-2.61, 5.34, 15.56], [-4.28, 2.67, 15.56], [-4.48, 4.09, 16.49], [-0.73, 6.59, 16.49], [-1.1, 1.25, 17.15], [-4.12, 9.43, 17.15], [0.36, 5.34, 18.08], [-3.91, 8.01, 18.08], [-2.67, 2.23, 19.01], [-2.55, 8.44, 19.01], [-1.24, 5.77, 19.67], [-3.98, 4.9, 19.67], [-4.28, 2.67, 20.6], [-2.61, 5.34, 20.6], [-2.81, 6.74, 21.55], [-2.4, 3.91, 21.55], [-5.37, 3.91, 22.22], [0.21, 6.71, 22.15], [-3.95, 8.03, 23.2], [0.48, 5.33, 23.1], [-7.03, 4.89, 23.97], [1.86, 5.87, 24.0], [-2.83, 2.87, 24.77], [-2.28, 7.56, 24.9], [-2.54, 5.34, 25.37], [-0.81, 7.89, 25.83], [-4.38, 4.29, 26.18], [-0.84, 6.2, 26.62], [-4.93, 9.01, 39.01], [-4.31, 6.84, 38.56], [-5.66, 4.67, 38.24], [-3.6, 7.98, 37.37], [-6.02, 7.27, 37.0], [-4.35, 9.95, 36.16], [-5.32, 5.22, 35.74], [-4.0, 7.33, 35.05], [-6.03, 4.08, 34.4], [-6.51, 6.49, 33.98], [-4.84, 9.16, 33.09], [-4.37, 6.74, 32.67], [-5.67, 4.65, 32.05], [-3.66, 7.87, 31.35], [-5.99, 7.31, 30.93], [-4.41, 9.92, 30.1], [-5.29, 5.28, 29.81], [-3.99, 7.32, 28.9], [-6.04, 4.13, 28.65], [-6.54, 6.3, 28.08], [0.77, 5.46, 39.01], [1.39, 3.28, 38.56], [0.04, 1.11, 38.24], [2.1, 4.42, 37.37], [-0.32, 3.71, 37.0], [1.35, 6.39, 36.16], [0.38, 1.66, 35.74], [1.7, 3.77, 35.05], [-0.33, 0.52, 34.4], [-0.81, 2.93, 33.98], [0.86, 5.6, 33.09], [1.32, 3.2, 32.64], [0.01, 1.11, 32.01], [2.03, 4.34, 31.31], [-0.3, 3.76, 30.85], [1.33, 6.38, 30.02], [0.42, 1.78, 29.7], [1.71, 3.78, 28.68], [-0.24, 0.65, 28.51], [-0.86, 2.73, 27.86], [-2.08, 7.23, 39.01], [-1.46, 5.06, 38.56], [-2.81, 2.89, 38.24], [-0.75, 6.2, 37.37], [-3.17, 5.49, 37.0], [-1.5, 8.17, 36.16], [-2.47, 3.44, 35.74], [-1.15, 5.55, 35.05], [-3.18, 2.3, 34.4], [-3.66, 4.71, 33.98], [-1.99, 7.38, 33.09], [-1.5, 4.97, 32.64], [-2.81, 2.87, 32.0], [-0.79, 6.11, 31.32], [-3.15, 5.53, 30.92], [-1.52, 8.1, 30.1], [-2.37, 3.56, 29.65], [-1.2, 5.64, 28.54], [-3.08, 2.43, 28.48], [-3.9, 4.52, 28.07]], "largest_force_eV_per_A": 0.078}, "notes_on_the_results": {"warnings": ["The Fermi level has reached r²SCAN's own conduction band, whose carriers hold it back, so the barriers are less sure. The edges are read just behind the relaxed atoms.", "The joined cell has rearranged, moving an atom of O in TbVO₄ by 1.2 Å, and another search could end elsewhere."]}, "run_times": ["structure search with the learned potential PET-MAD and D3 (156 atoms): 367 s on 16 vCPUs (AMD EPYC).", "r²SCAN+rVV10 potentials and edges of a bulk crystal in our DFT code (12 atoms): 8 s on 16 vCPUs (AMD EPYC).", "HSE06 band edges of a bulk crystal in our DFT code (12 atoms): 52 s on 16 vCPUs (AMD EPYC).", "r²SCAN+rVV10 relaxation of a slab in our DFT code, 7 runs (60 to 156 atoms): 63 to 850 s each on 16 vCPUs (AMD EPYC, Intel Xeon).", "r²SCAN+rVV10 single point of a slab in our DFT code, 3 runs (156 atoms): 215 to 438 s each on 60 vCPUs (Intel Xeon).", "r²SCAN+rVV10 single point of a slab in our DFT code, 4 runs (60 to 96 atoms): 40 to 177 s each on 16 vCPUs (Intel Xeon)."]}